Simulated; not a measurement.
{"series": "Adsorption of the fluorocarbons on Ge(100)-(2×1), with one Cl on each dimer atom", "what_changes": "the carbon frame", "about": "These values are gathered from the members' own records, and the series may have further members that aren't given here. A pair of members is compared in the methods that have both. The methods disagree on it if two put it in opposite orders, each by more than any stated margin, and it's otherwise too close to tell if one is within that margin. Signs are counted likewise. A percentage is null where the mean size is within the margin. Agreement between methods doesn't show that they're right.", "quantities": [{"quantity": "adsorption energy, in eV", "methods_and_checks": ["Plane-wave PAW DFT, with one adsorbate in a periodic slab's cell. A learned potential proposed the poses, r²SCAN+rVV10 relaxed the best, and the other functionals took its lowest structure, which they relaxed again on metals and left as it was elsewhere, so another form may be lower in them. Each value is for the lowest structure found in which the adsorbate stays whole, counted from the clean slab and the free adsorbate, and is negative for binding. A member that reacted in every start, or in effect in its lowest structure, is missing. Reactions weren't searched for and no barrier was calculated, so a member with no remark on a lower product may be only metastable too. Members can also differ in their cell, as each one's coverage shows, and unlike surfaces in their slab's thickness and in how fully they're ended."], "members": [{"member": "CF4", "note": "0.8 per nm²; no bond to the surface; its class is unchecked against measurements", "r²SCAN+rVV10": -0.15, "rev-vdW-DF2": -0.1, "RPBE-D3": -0.08, "HSE06-D3": -0.1, "ωB97M-V": -0.14}, {"member": "C4F6", "note": "0.8 per nm²; no bond to the surface; its class is unchecked against measurements", "r²SCAN+rVV10": -0.34, "rev-vdW-DF2": -0.26, "RPBE-D3": -0.22, "HSE06-D3": -0.27, "ωB97M-V": -0.32}, {"member": "C4F8", "note": "0.8 per nm²; no bond to the surface; its class is unchecked against measurements", "r²SCAN+rVV10": -0.25, "rev-vdW-DF2": -0.18, "RPBE-D3": -0.13, "HSE06-D3": -0.18, "ωB97M-V": -0.25}], "agreement": {"margin": 0.05, "all methods": {"on_each_member's_sign": {"agree": 3, "disagree": 0}, "on_each_pair's_order": {"agree": 2, "disagree": 0, "too_close_to_tell": 1}}, "rev-vdW-DF2 against r²SCAN+rVV10": {"on_each_member's_sign": {"agree": 3, "disagree": 0}, "on_each_pair's_order": {"agree": 3, "disagree": 0}, "mean_difference": 0.0667, "mean_absolute_difference_as_percent_of_the_mean_size": 27.0, "mean_absolute_difference_in_changes_between_members_as_percent_of_their_mean_size": 15.8}, "RPBE-D3 against r²SCAN+rVV10": {"on_each_member's_sign": {"agree": 3, "disagree": 0}, "on_each_pair's_order": {"agree": 2, "disagree": 0, "too_close_to_tell": 1}, "mean_difference": 0.103, "mean_absolute_difference_as_percent_of_the_mean_size": 41.9, "mean_absolute_difference_in_changes_between_members_as_percent_of_their_mean_size": 26.3}, "HSE06-D3 against r²SCAN+rVV10": {"on_each_member's_sign": {"agree": 3, "disagree": 0}, "on_each_pair's_order": {"agree": 3, "disagree": 0}, "mean_difference": 0.0633, "mean_absolute_difference_as_percent_of_the_mean_size": 25.7, "mean_absolute_difference_in_changes_between_members_as_percent_of_their_mean_size": 10.5}, "ωB97M-V against r²SCAN+rVV10": {"on_each_member's_sign": {"agree": 3, "disagree": 0}, "on_each_pair's_order": {"agree": 3, "disagree": 0}, "mean_difference": 0.01, "mean_absolute_difference_as_percent_of_the_mean_size": 4.1, "mean_absolute_difference_in_changes_between_members_as_percent_of_their_mean_size": 10.5}}}]}